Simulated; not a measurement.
{"series": "On LiF(100), one Li atom takes one NH₃ after another", "what_changes": "their number", "about": "These values are gathered from the members' own records, and the series may have further members that aren't given here. A pair of members is compared in the methods that have both. The methods disagree on it if two put it in opposite orders, each by more than any stated margin, and it's otherwise too close to tell if one is within that margin. Signs are counted likewise. A percentage is null where the mean size is within the margin. Agreement between methods doesn't show that they're right.", "quantities": [{"quantity": "the energy of the whole removal from this site, in eV", "methods_and_checks": ["A model of a step in thermal atomic layer etching. Materials and reagents are varied systematically, so this pair needn't be a known or workable etch. Each value is the energy of its equation's right side less the left, so a large positive one is a very unfavourable step. What isn't in square brackets is a gas. Each gas is the one written molecule, though some would condense or form dimers, as those of Al and Ga do strongly. Plane-wave PAW DFT, with no zero-point terms. Learned potentials proposed the structures, r²SCAN+rVV10 converged them, and any other method is a single point on those. RPBE has no dispersion term, so can put a state that dispersion binds, as it does a large adsorbed molecule, far too high. This sort of step hasn't been checked against measurements on surfaces. With two or more ligands on the atom, one search alone can miss a far lower form. "], "members": [{"member": "1", "note": "[surface] + NH₃ → [vacancy] + LiF(NH₃).", "r²SCAN+rVV10": 3.33, "HSE06-D3(BJ)": 3.32, "rev-vdW-DF2": 2.94, "RPBE": 2.41, "ωB97M-V": 3.2}, {"member": "2", "note": "[surface] + 2 NH₃ → [vacancy] + LiF(NH₃)₂.", "r²SCAN+rVV10": 2.52, "HSE06-D3(BJ)": 2.57, "rev-vdW-DF2": 2.24, "RPBE": 1.88, "ωB97M-V": 2.46}], "agreement": {"margin": 0.03, "all methods but RPBE": {"on_each_member's_sign": {"agree": 2, "disagree": 0}, "on_each_pair's_order": {"agree": 1, "disagree": 0}}, "all methods": {"on_each_member's_sign": {"agree": 2, "disagree": 0}, "on_each_pair's_order": {"agree": 1, "disagree": 0}}, "HSE06-D3(BJ) against r²SCAN+rVV10": {"on_each_member's_sign": {"agree": 2, "disagree": 0}, "on_each_pair's_order": {"agree": 1, "disagree": 0}, "mean_difference": 0.02, "mean_absolute_difference_as_percent_of_the_mean_size": 1.0, "mean_absolute_difference_in_changes_between_members_as_percent_of_their_mean_size": 7.4}, "rev-vdW-DF2 against r²SCAN+rVV10": {"on_each_member's_sign": {"agree": 2, "disagree": 0}, "on_each_pair's_order": {"agree": 1, "disagree": 0}, "mean_difference": -0.335, "mean_absolute_difference_as_percent_of_the_mean_size": 11.5, "mean_absolute_difference_in_changes_between_members_as_percent_of_their_mean_size": 13.6}, "ωB97M-V against r²SCAN+rVV10": {"on_each_member's_sign": {"agree": 2, "disagree": 0}, "on_each_pair's_order": {"agree": 1, "disagree": 0}, "mean_difference": -0.095, "mean_absolute_difference_as_percent_of_the_mean_size": 3.2, "mean_absolute_difference_in_changes_between_members_as_percent_of_their_mean_size": 8.6}, "RPBE against r²SCAN+rVV10": {"on_each_member's_sign": {"agree": 2, "disagree": 0}, "on_each_pair's_order": {"agree": 1, "disagree": 0}, "mean_difference": -0.78, "mean_absolute_difference_as_percent_of_the_mean_size": 26.7, "mean_absolute_difference_in_changes_between_members_as_percent_of_their_mean_size": 34.6}}}, {"quantity": "the energy of the whole removal from the bulk crystal, in eV", "methods_and_checks": ["A model of a step in thermal atomic layer etching. Materials and reagents are varied systematically, so this pair needn't be a known or workable etch. Each value is the energy of its equation's right side less the left, so a large positive one is a very unfavourable step. What isn't in square brackets is a gas. Each gas is the one written molecule, though some would condense or form dimers, as those of Al and Ga do strongly. Plane-wave PAW DFT, with no zero-point terms. Learned potentials proposed the structures, r²SCAN+rVV10 converged them, and any other method is a single point on those. RPBE has no dispersion term, so can put a state that dispersion binds, as it does a large adsorbed molecule, far too high. This sort of step hasn't been checked against measurements on surfaces. With two or more ligands on the atom, one search alone can miss a far lower form. "], "members": [{"member": "1", "note": "[Li's share of the crystal] + NH₃ → LiF(NH₃).", "r²SCAN+rVV10": 2.17, "HSE06-D3(BJ)": 2.22, "rev-vdW-DF2": 1.88, "RPBE": 1.5, "ωB97M-V": 2.06}, {"member": "2", "note": "[Li's share of the crystal] + 2 NH₃ → LiF(NH₃)₂.", "r²SCAN+rVV10": 1.36, "HSE06-D3(BJ)": 1.47, "rev-vdW-DF2": 1.18, "RPBE": 0.96, "ωB97M-V": 1.33}], "agreement": {"margin": 0.03, "all methods but RPBE": {"on_each_member's_sign": {"agree": 2, "disagree": 0}, "on_each_pair's_order": {"agree": 1, "disagree": 0}}, "all methods": {"on_each_member's_sign": {"agree": 2, "disagree": 0}, "on_each_pair's_order": {"agree": 1, "disagree": 0}}, "HSE06-D3(BJ) against r²SCAN+rVV10": {"on_each_member's_sign": {"agree": 2, "disagree": 0}, "on_each_pair's_order": {"agree": 1, "disagree": 0}, "mean_difference": 0.08, "mean_absolute_difference_as_percent_of_the_mean_size": 4.5, "mean_absolute_difference_in_changes_between_members_as_percent_of_their_mean_size": 7.4}, "rev-vdW-DF2 against r²SCAN+rVV10": {"on_each_member's_sign": {"agree": 2, "disagree": 0}, "on_each_pair's_order": {"agree": 1, "disagree": 0}, "mean_difference": -0.235, "mean_absolute_difference_as_percent_of_the_mean_size": 13.3, "mean_absolute_difference_in_changes_between_members_as_percent_of_their_mean_size": 13.6}, "ωB97M-V against r²SCAN+rVV10": {"on_each_member's_sign": {"agree": 2, "disagree": 0}, "on_each_pair's_order": {"agree": 1, "disagree": 0}, "mean_difference": -0.07, "mean_absolute_difference_as_percent_of_the_mean_size": 4.0, "mean_absolute_difference_in_changes_between_members_as_percent_of_their_mean_size": 9.9}, "RPBE against r²SCAN+rVV10": {"on_each_member's_sign": {"agree": 2, "disagree": 0}, "on_each_pair's_order": {"agree": 1, "disagree": 0}, "mean_difference": -0.535, "mean_absolute_difference_as_percent_of_the_mean_size": 30.3, "mean_absolute_difference_in_changes_between_members_as_percent_of_their_mean_size": 33.3}}}]}